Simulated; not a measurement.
{"formula": "Cs2MgMnH6", "space_group": "P-3m1", "property": "band gap", "method": {"name": "HSE06, without phonons or spin–orbit coupling", "program": "dft", "known_error": "In our tests on 44 magnetic insulators of 3d metals, HSE06 missed the measured gap, mostly an edge of absorption, by 0.7 eV on average, and was usually too wide."}, "notes": ["Whether the gap is direct is judged in the zone of the magnetic cell, which is twice as large as the crystal's primitive cell and folds its bands.", "Excitations within a partly filled d shell can absorb light far below this gap.", "The remaining notes are on the crystal's structure and ground state.", "r²SCAN can choose the wrong magnetic order, or give one to a crystal that really has none."], "caution": "The crystal's structure or ground state is in some doubt; see the notes after the results.", "structure": {"cell": {"a": 6.338, "c": 4.907}, "sites": [["Cs", "2d", "1/3", "2/3", 0.2663], ["Mg", "1a", 0, 0, 0], ["Mn", "1b", 0, 0, 0.5], ["H", "6i", 0.1251, 0.8749, 0.7061]], "relaxed_in": "r²SCAN", "starting_structure": "a guess, made by putting other elements into another crystal's structure, and relaxing or resizing it with learned potentials"}, "values": {"band_gap_eV": 2.57, "gap_type": "indirect, but nearly direct", "least_direct_gap_eV": 2.59, "sizes_of_the_largest_moments_within_atomic_spheres_μB": {"Mn": 0.81}}, "ground_state": {"method": "r²SCAN", "program": "dft", "energy_above_hull_meV_per_atom": 7, "band_gap_eV": 1.0, "magnetic_order": "antiferromagnetic"}, "notes_on_the_results": {"notes": ["The remaining notes are on the crystal's structure and ground state.", "In its magnetic order, a distortion strains the crystal by up to 0.9% and shifts atoms by up to 0.03 Å, which is averaged out in the structure that is given."]}, "run_times": {"this_property": ["HSE06 single point with band energies (20 atoms, 30 k-points, bands at 5 k-points, spin-polarised): 49 s on 16 vCPUs (AMD EPYC)."]}}